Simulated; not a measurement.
{"formula": "La12Cr5C15", "space_group": "P-62m", "property": "magnetic ground state among collinear orders", "method": {"name": "r²SCAN", "program": "dft", "known_error": "On metals of V to Ni other than oxides and halides in our tests, it told rightly whether a magnet has a net moment or is an antiferromagnet in 82 of 96, made strong magnets' net moments 14% too large on average, and gave moments to 13 of 22 that have no magnetic order. Its competing phases and elements may have used any of our builds. Put on one zero, their energies agreed within 0.13 meV per atom in nine of ten, but about one magnetic run in fifty ended in another state."}, "notes": ["The moments are spins alone, and a site's is that within a sphere whose radius is about 0.4 of its atom's shortest bond.", "A label such as Cr2 counts that element's sites, in the structure's order.", "Plain r²SCAN's moments in the antiferromagnetic metals that we tested were about right where the measured ones are large, but 1 to 2 μB too high where those are about 2 μB or less. Plain r²SCAN also gives moments, small or large, to many metals that have no magnetic order."], "caution": "Some of these results are doubtful; see the notes after them.", "structure": {"cell": {"a": 10.963, "c": 5.478}, "sites": [["La", "3f", 0.207, 0, 0], ["La", "3f", 0.583, 0, 0], ["La", "6k", 0.1865, 0.4609, 0.5], ["Cr", "2c", "1/3", "2/3", 0], ["Cr", "3g", 0.8598, 0, 0.5], ["C", "3g", 0.1975, 0, 0.5], ["C", "3g", 0.5646, 0, 0.5], ["C", "3g", 0.687, 0, 0.5], ["C", "6j", 0.1957, 0.483, 0]], "relaxed_in": "r²SCAN", "starting_structure": "a guess, made by putting other elements into another crystal's structure, and relaxing or resizing it with learned potentials"}, "values": {"magnetic_order": "antiferromagnetic", "kind_of_order_is_decided_in_this_method": true, "net_moment_μB_per_formula_unit": 0.0, "site_moments_μB": {"Cr2": [0.47, -0.47], "C1": [0.07, -0.07]}, "list_of_orders": [{"order": "the ground state's order (spins opposed in all of the Cr2–Cr2 pairs at 5.48 Å and none at 8.76 Å)", "energy_meV_per_magnetic_atom": -12.4}, {"order": "parallel spins", "energy_meV_per_magnetic_atom": 0}, {"order": "spins opposed in none of the Cr2–Cr2 pairs at 5.48 Å and 2/3 at 8.76 Å", "energy_meV_per_magnetic_atom": 0.1}, {"order": "spins opposed in all of the Cr2–Cr2 pairs at 5.48 Å and 2/3 at 8.76 Å (0.2 to 1.5 μB on Cr)", "energy_meV_per_magnetic_atom": 12.1}]}, "ground_state": {"method": "r²SCAN", "program": "dft", "energy_above_hull_meV_per_atom": 0}, "notes_on_the_results": {"notes": ["By their coarse meshes of k-points, the list's energies can be several meV off.", "Spins are parallel out to 2.66 Å, and opposed in all of the Cr2–Cr2 pairs at 5.48 Å and in all at 6.09 Å. The spins form alternating (001) layers, 5.5 Å apart.", "This is the lowest state found from 11 collinear starts. The list's distances and energies, per magnetic atom, are from rougher runs with fewer k-points, on the structure relaxed from parallel spins. With the full k-points, and relaxed only where that promised a gain, this state lies 12.6 meV per magnetic atom below parallel spins. Relaxing this order promised next to no gain, so its structure is the one to which the parallel start relaxed. The list leaves out further states, from +22 up. The atoms that count as magnetic here are 3/5 of the Cr."]}}